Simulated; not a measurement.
{"formula": "Ti3V2Ga3", "space_group": "P6_3/mcm", "property": "magnetic ground state among collinear orders", "method": {"name": "r²SCAN", "program": "dft", "known_error": "On metals of V to Ni other than oxides and halides in our tests, it told rightly whether a magnet has a net moment or is an antiferromagnet in 82 of 96, made strong magnets' net moments 14% too large on average, and gave moments to 13 of 22 that have no magnetic order. Its competing phases and elements may have used any of our builds. Put on one zero, their energies agreed within 0.13 meV per atom in nine of ten, but about one magnetic run in fifty ended in another state."}, "notes": ["The moments are spins alone, and a site's is that within a sphere whose radius is about 0.4 of its atom's shortest bond.", "Plain r²SCAN's moments in the antiferromagnetic metals that we tested were about right where the measured ones are large, but 1 to 2 μB too high where those are about 2 μB or less. Plain r²SCAN also gives moments, small or large, to many metals that have no magnetic order."], "caution": "Some of these results are doubtful; see the notes after them.", "structure": {"cell": {"a": 7.498, "c": 5.086}, "sites": [["Ti", "6g", 0.2409, 0, 0.25], ["V", "4d", "1/3", "2/3", 0], ["Ga", "6g", 0.6017, 0, 0.25]], "relaxed_in": "r²SCAN", "starting_structure": "a guess, made by putting other elements into another crystal's structure, and relaxing or resizing it with learned potentials"}, "values": {"magnetic_order": "antiferromagnetic", "kind_of_order_is_decided_in_this_method": true, "net_moment_μB_per_formula_unit": 0.0, "site_moments_μB": {"V": [1.29, -1.29]}, "list_of_orders": [{"order": "the ground state's order (spins opposed in all of the V–V pairs at 2.53 Å and 2/3 at 4.31 Å)", "energy_meV_per_magnetic_atom": -41}, {"order": "spins opposed in all of the V–V pairs at 2.53 Å and all at 4.31 Å (1.0 μB on V)", "energy_meV_per_magnetic_atom": -26}, {"order": "spins opposed in all of the V–V pairs at 2.53 Å and 1/3 at 4.31 Å", "energy_meV_per_magnetic_atom": -22}, {"order": "spins opposed in all of the V–V pairs at 2.53 Å and none at 4.31 Å (0.9 μB on V)", "energy_meV_per_magnetic_atom": -13.5}, {"order": "parallel spins (0.2 μB on V)", "energy_meV_per_magnetic_atom": 0}]}, "ground_state": {"method": "r²SCAN", "program": "dft", "energy_above_hull_meV_per_atom": 0}, "notes_on_the_results": {"notes": ["By their coarse meshes of k-points, the list's energies can be several meV off.", "Spins are opposed in all of the V–V pairs at 2.54 Å.", "This is the lowest state found from 15 collinear starts. The list's distances and energies, per V, are from rougher runs with fewer k-points, on the structure relaxed from parallel spins. With the two compared states relaxed and with the full k-points, this state lies 50 meV per V below parallel spins. The list leaves out further states, from +0.2 up.", "In its magnetic order, a distortion shifts atoms by up to 0.02 Å, which is averaged out in the structure that is given."]}}